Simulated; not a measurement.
{"material": "R-3 CaPtF₆(01-12) on C2/m As₂Te₃(001)", "family": "junctions of semiconductors and insulators", "design": {"substrate": "As2Te3", "film": "CaPtF6", "fit": 1}, "method": "One abrupt interface between two stoichiometric slabs in vacuum, at 0 K, with the film strained to the substrate. Indices are on the axes of each space group's standard setting. Each crystal was relaxed beforehand in r²SCAN+rVV10 in VASP. The learned potential PET-MAD ranked its faces and endings, and with D3 chose the arrangement, and but for magnetic metals and some other magnets set the film's thinning and inner displacements and each slab's far face, which DFT holds as they are. r²SCAN+rVV10 in our DFT code (PAW, 480 eV, dipole correction) relaxed up to 6 Å on each side of the interface, and the same atoms of each slab alone, for up to three pairs of endings. The values are those of the pair with the highest work of separation less the cost of its two cuts, which is the potential's less what the bare slabs gain in DFT. Band edges are those of the unstrained bulk crystals in HSE06, plus any spin–orbit shift from r²SCAN in VASP, lined up by the atoms' potentials in each slab's middle, and followed to the interface along any field there.", "check_against_measurements": {"summary": "The valence offsets were compared with published measurements on 103 pairs, whatever face was measured, and the conduction offsets on 40, many of them derived from measured gaps. They were 0.91 and 0.93 eV off (root mean square). Half of the valence offsets were within 0.38 eV, but 19 missed by over 1 eV, and the worst by 3.9 eV. Sorted afterwards, those with a face that is said to be made neutral by a partly filled plane, or with a warning of a field, did no better than predicting no change, and those with a gap of over 6 eV were about 1.2 eV off. The work and the dipole are unchecked. About a fifth of the library was added after this comparison: most of its magnets, ordered alloys and semimetals, every crystal of over 24 atoms, and those with Pr, Nd or a noble gas.", "properties": {"valence offset": {"bar": "missed, with a mean error in a change of 0.92 eV, against a bar of 0.35 and 1.76 for predicting no change", "least_change_taken_as_resolved": "0.95 eV"}, "conduction offset": {"bar": "missed, with a mean error in a change of 0.70 eV, against a bar of 0.35 and 1.42 for predicting no change", "least_change_taken_as_resolved": "0.95 eV"}}}, "known_limit": "Our DFT code often warns that a k-mesh, which is shifted off Γ, lacks the crystal's symmetry. For 107 bulk crystals with that warning, the HSE06 gaps were within 0.1 eV of VASP's. Its effect on the slabs is untested.", "warnings": ["Spin–orbit coupling may close or invert As₂Te₃'s gap, which these edges don't allow for, so they may be out by a few tenths of an eV.", "Nothing tests how far the two crystals would react in time, or whether this interface could be grown. Other faces, endings or oxygen contents can give very different values."], "caution": "Some of these results are doubtful; see the notes after them.", "substrate": {"formula": "As2Te3", "space_group": "C2/m", "lattice_lengths_A": [14.653, 4.022, 10.022], "face": "(001)", "cells_in_the_ending": 1, "outer_planes_before_relaxing": "As, Te at 1.0 Å, Te at 1.5 Å, As at 3.0 Å", "on_the_relaxed_bare_face": "each element's outermost atom lies at a depth of 0.0 Å for As and 0.8 Å for Te", "hse06_gap_eV": 0.67, "r2scan_rvv10_gap_without_spin_orbit_coupling_eV": 0.57, "spin_orbit_coupling_included": true, "bare_ionisation_energy_eV": 4.89, "bare_electron_affinity_eV": 4.22}, "film": {"formula": "CaPtF6", "space_group": "R-3", "lattice_lengths_A": [5.068, 5.068, 14.946], "face": "(01-12)", "cells_in_the_ending": 1, "outer_planes_before_relaxing": "F, F₂ at 1.1 Å, CaPt at 1.7 Å, F₂ at 2.4 Å", "on_the_relaxed_bare_face": "each element's outermost atom lies at a depth of 0.0 Å for F, 1.7 Å for Pt and 1.7 Å for Ca", "note": "The lattice lengths are the unstrained crystal's, and the bare levels the strained film's.", "hse06_gap_eV": 4.65, "r2scan_rvv10_gap_without_spin_orbit_coupling_eV": 3.16, "spin_orbit_coupling_included": true, "bare_ionisation_energy_eV": 9.18, "bare_electron_affinity_eV": 4.53}, "fit": "3 cells of CaPtF₆(01-12) on 3 of As₂Te₃(001), with [2-201] along [1-10], in 88.4 Å² and 210 atoms; the film is strained by +4.5% and −3.7% in the plane and +0.7% along its normal", "values": {"valence_offset_eV": -3.78, "conduction_offset_eV": 0.21, "work_of_separation_J_per_m2": 0.19, "shortest_distance_across_A": 2.71, "interface_dipole_eV": 0.51, "alignment": "straddling (type I), with the lower conduction edge in As₂Te₃ and the higher valence edge in As₂Te₃"}, "standard_errors": {}, "definitions": {"valence_offset_eV": "The film's valence edge less the substrate's.", "conduction_offset_eV": "The film's conduction edge less the substrate's.", "work_of_separation_J_per_m2": "The energy to part the interface into two relaxed slabs, with the film still strained.", "shortest_distance_across_A": "The shortest distance between an atom of the substrate and one of the film.", "interface_dipole_eV": "How far joining raises the film's levels against the substrate's, from where a common vacuum level puts them."}, "search": ["the learned potential PET-MAD, with D3's dispersion, relaxed 32 placings, and has a work of separation of 0.61 J/m² for this one", "As₂Te₃ ends, before relaxing and in one cell of its face, in As, Te at 1.0 Å, Te at 1.5 Å, As at 3.0 Å", "CaPtF₆ ends, before relaxing and in one cell of its face, in F, F₂ at 1.1 Å, CaPt at 1.7 Å, F₂ at 2.4 Å"], "other_endings": [], "bonding": "shortest distance across 2.71 Å (F–As, the film's atom first); contacts within 1.17 times their covalent radii and 0.7 Å of both atoms' shortest: none", "structure": {"cell_A": [[2.011, 7.327, 0.0], [-12.065, 0.0, 0.0], [0.0, 0.0, 64.0]], "symbols": "As Te Te As Te Te As Te Te As As Te Te As Te Te As Te Te As As Te Te As Te Te As Te Te As As Te Te As Te Te As Te Te As As Te Te As Te Te As Te Te As As Te Te As Te Te As Te Te As As Te Te As Te Te As Te Te As As Te Te As Te Te As Te Te As As Te Te As Te Te As Te Te As F F F Ca Pt F F F F F F Ca Pt F F F F F F Ca Pt F F F F F F Ca Pt F F F F F F Ca Pt F F F F F F Ca Pt F F F F F F Ca Pt F F F F F F Ca Pt F F F F F F Ca Pt F F F F F F Ca Pt F F F F F F Ca Pt F F F F F F Ca Pt F F F F F F Ca Pt F F F F F F Ca Pt F F F F F F Ca Pt F F F", "substrate_atoms": 90, "positions_from_the_learned_potential_A": [[-6.02, 6.98, 7.63], [-8.04, 2.1, 8.48], [-8.03, 5.91, 9.07], [-6.04, 1.3, 10.44], [-6.03, 3.81, 11.54], [-8.04, 0.3, 12.2], [-8.04, 2.82, 13.29], [-8.04, 5.44, 14.75], [-6.03, 1.92, 15.22], [-6.03, 4.35, 16.25], [-8.04, 0.54, 17.5], [-8.04, 2.98, 18.53], [-8.04, 6.78, 19.0], [-6.03, 2.07, 20.46], [-6.03, 4.61, 21.55], [-8.04, 1.1, 22.2], [-8.04, 3.63, 23.28], [-8.04, 6.25, 24.74], [-6.03, 2.73, 25.21], [-6.03, 5.16, 26.24], [-8.04, 1.35, 27.49], [-8.04, 3.79, 28.52], [-6.03, 0.26, 28.99], [-6.03, 2.88, 30.45], [-6.05, 5.39, 31.52], [-8.04, 1.85, 32.14], [-8.05, 4.36, 33.32], [-8.08, 6.98, 34.69], [-5.94, 3.58, 35.2], [-6.06, 6.01, 36.19], [-2.0, 6.98, 7.63], [-4.02, 2.1, 8.48], [-4.01, 5.91, 9.07], [-2.01, 1.3, 10.44], [-2.01, 3.81, 11.54], [-4.02, 0.3, 12.2], [-4.02, 2.82, 13.29], [-4.02, 5.44, 14.75], [-2.01, 1.92, 15.22], [-2.01, 4.35, 16.25], [-4.02, 0.54, 17.5], [-4.02, 2.98, 18.53], [-4.02, 6.78, 19.0], [-2.01, 2.07, 20.46], [-2.01, 4.61, 21.55], [-4.02, 1.1, 22.2], [-4.02, 3.63, 23.28], [-4.02, 6.25, 24.74], [-2.01, 2.73, 25.21], [-2.01, 5.16, 26.24], [-4.02, 1.35, 27.49], [-4.02, 3.79, 28.52], [-2.01, 0.26, 28.99], [-2.01, 2.88, 30.45], [-2.01, 5.43, 31.43], [-4.02, 1.9, 32.18], [-4.01, 4.41, 33.32], [-4.04, 7.07, 34.75], [-2.0, 3.59, 35.22], [-1.95, 6.05, 36.14], [-10.04, 6.98, 7.63], [0.0, 2.1, 8.48], [0.01, 5.91, 9.07], [-10.06, 1.3, 10.44], [-10.05, 3.81, 11.54], [-0.0, 0.3, 12.2], [-0.0, 2.82, 13.29], [-0.0, 5.44, 14.75], [-10.05, 1.92, 15.22], [-10.05, 4.35, 16.25], [-0.0, 0.54, 17.5], [-0.0, 2.98, 18.53], [0.0, 6.78, 19.0], [-10.05, 2.07, 20.46], [-10.05, 4.61, 21.55], [-0.0, 1.1, 22.2], [-0.0, 3.63, 23.28], [-0.0, 6.25, 24.74], [-10.05, 2.73, 25.21], [-10.05, 5.16, 26.24], [-0.0, 1.35, 27.49], [-0.0, 3.79, 28.52], [-10.05, 0.26, 28.99], [-10.05, 2.88, 30.45], [-10.03, 5.38, 31.52], [-0.0, 1.86, 32.11], [-0.0, 4.38, 33.28], [0.05, 7.0, 34.61], [-10.14, 3.51, 35.14], [-10.08, 5.94, 36.15], [-1.93, 3.64, 56.37], [-3.78, 1.91, 55.36], [0.36, 7.01, 55.27], [-1.79, 7.18, 54.58], [-10.2, 5.91, 54.7], [-1.33, 2.36, 54.13], [-11.26, 0.14, 54.06], [0.97, 5.76, 52.94], [-3.29, 0.46, 52.53], [-0.46, 1.2, 51.52], [-0.99, 3.85, 51.41], [1.5, 6.4, 50.83], [-4.2, 0.29, 50.83], [-0.72, 6.49, 50.24], [-3.27, 1.84, 50.13], [-0.37, 2.61, 49.09], [-10.02, 7.09, 48.76], [0.25, 5.42, 47.71], [-2.29, 0.77, 47.6], [-4.51, 0.86, 47.02], [1.19, 6.96, 47.02], [-2.04, 3.39, 46.43], [0.11, 1.19, 46.32], [0.33, 6.83, 45.28], [-3.96, 1.55, 44.95], [-1.06, 2.32, 43.9], [-10.97, 0.12, 43.79], [-1.1, 0.19, 43.23], [-4.82, 1.42, 43.22], [-3.28, 0.39, 42.59], [0.75, 5.39, 42.32], [-1.07, 3.66, 41.51], [-0.69, 0.62, 41.0], [0.33, 6.62, 38.81], [-2.36, 1.96, 39.21], [-4.45, 2.1, 39.93], [-0.69, 0.97, 39.05], [-9.06, 7.32, 38.84], [0.33, 2.62, 39.24], [-0.69, 1.25, 37.13], [-9.3, 6.08, 56.37], [0.91, 4.35, 55.36], [-9.02, 2.12, 55.27], [-11.18, 2.29, 54.58], [-7.51, 1.02, 54.7], [-8.7, 4.8, 54.13], [-6.57, 2.58, 54.06], [-8.41, 0.88, 52.94], [-10.66, 2.9, 52.53], [-7.84, 3.64, 51.52], [-8.36, 6.29, 51.41], [-7.88, 1.52, 50.83], [0.49, 2.74, 50.83], [-10.11, 1.6, 50.24], [-10.64, 4.29, 50.13], [-7.74, 5.05, 49.09], [-7.34, 2.21, 48.76], [-9.13, 0.53, 47.71], [-9.66, 3.22, 47.6], [0.18, 3.3, 47.02], [-8.19, 2.08, 47.02], [-9.41, 5.83, 46.43], [-7.26, 3.63, 46.32], [-9.05, 1.95, 45.28], [0.73, 3.99, 44.95], [-8.43, 4.76, 43.9], [-6.28, 2.56, 43.79], [-8.48, 2.64, 43.25], [-0.14, 3.85, 43.21], [-10.7, 2.77, 42.55], [-8.63, 0.52, 42.35], [-8.45, 6.17, 41.5], [-8.0, 2.96, 40.99], [-8.93, 1.87, 38.75], [-9.68, 4.49, 39.41], [0.25, 4.71, 40.03], [-8.0, 3.55, 39.11], [-6.31, 2.62, 38.76], [-7.01, 5.21, 39.38], [-8.06, 4.12, 37.26], [-6.62, 1.2, 56.37], [-6.46, 6.8, 55.36], [-4.33, 4.57, 55.27], [-6.49, 4.74, 54.58], [-2.82, 3.46, 54.7], [-4.01, 7.24, 54.13], [-1.87, 5.02, 54.06], [-3.72, 3.32, 52.94], [-5.97, 5.34, 52.53], [-3.14, 6.08, 51.52], [-5.68, 1.41, 51.41], [-3.19, 3.96, 50.83], [-6.88, 5.18, 50.83], [-5.41, 4.04, 50.24], [-5.95, 6.73, 50.13], [-5.06, 0.17, 49.09], [-2.65, 4.65, 48.76], [-4.44, 2.97, 47.71], [-4.97, 5.66, 47.6], [-7.19, 5.74, 47.02], [-3.5, 4.52, 47.02], [-6.73, 0.94, 46.43], [-2.57, 6.07, 46.32], [-4.36, 4.39, 45.28], [-6.64, 6.44, 44.95], [-3.74, 7.2, 43.9], [-1.59, 5.0, 43.79], [-3.8, 5.08, 43.22], [-7.51, 6.3, 43.21], [-6.01, 5.21, 42.57], [-3.89, 2.94, 42.39], [-5.76, 1.29, 41.51], [-2.85, 6.09, 41.3], [-4.35, 4.29, 40.15], [-4.99, 6.96, 39.75], [-9.17, 0.02, 40.04], [-3.42, 5.84, 39.46], [-1.82, 4.79, 39.08], [-4.53, 0.12, 38.81], [-4.0, 5.42, 37.64]], "relaxed_positions_A": [[-6.02, 6.98, 7.63], [-8.04, 2.1, 8.48], [-8.03, 5.91, 9.07], [-6.04, 1.3, 10.44], [-6.03, 3.81, 11.54], [-8.04, 0.3, 12.2], [-8.04, 2.82, 13.29], [-8.04, 5.44, 14.75], [-6.03, 1.92, 15.22], [-6.03, 4.35, 16.25], [-8.04, 0.54, 17.5], [-8.04, 2.98, 18.53], [-8.04, 6.78, 19.0], [-6.03, 2.07, 20.46], [-6.03, 4.61, 21.55], [-8.04, 1.1, 22.2], [-8.04, 3.63, 23.28], [-8.04, 6.25, 24.74], [-6.03, 2.73, 25.21], [-6.03, 5.16, 26.24], [-8.04, 1.35, 27.49], [-8.04, 3.79, 28.52], [-6.03, 0.26, 28.99], [-6.03, 2.88, 30.45], [-6.05, 5.4, 31.56], [-8.04, 1.86, 32.14], [-8.06, 4.35, 33.28], [-8.1, 7.02, 34.57], [-5.99, 3.58, 35.22], [-6.08, 6.05, 36.07], [-2.0, 6.98, 7.63], [-4.02, 2.1, 8.48], [-4.01, 5.91, 9.07], [-2.01, 1.3, 10.44], [-2.01, 3.81, 11.54], [-4.02, 0.3, 12.2], [-4.02, 2.82, 13.29], [-4.02, 5.44, 14.75], [-2.01, 1.92, 15.22], [-2.01, 4.35, 16.25], [-4.02, 0.54, 17.5], [-4.02, 2.98, 18.53], [-4.02, 6.78, 19.0], [-2.01, 2.07, 20.46], [-2.01, 4.61, 21.55], [-4.02, 1.1, 22.2], [-4.02, 3.63, 23.28], [-4.02, 6.25, 24.74], [-2.01, 2.73, 25.21], [-2.01, 5.16, 26.24], [-4.02, 1.35, 27.49], [-4.02, 3.79, 28.52], [-2.01, 0.26, 28.99], [-2.01, 2.88, 30.45], [-2.04, 5.42, 31.5], [-4.02, 1.89, 32.18], [-4.03, 4.38, 33.32], [-4.06, 7.08, 34.59], [-2.01, 3.61, 35.23], [-1.96, 6.09, 36.02], [-10.04, 6.98, 7.63], [0.0, 2.1, 8.48], [0.01, 5.91, 9.07], [-10.06, 1.3, 10.44], [-10.05, 3.81, 11.54], [-0.0, 0.3, 12.2], [0.0, 2.82, 13.29], [0.0, 5.44, 14.75], [-10.05, 1.92, 15.22], [-10.05, 4.35, 16.25], [0.0, 0.54, 17.5], [0.0, 2.98, 18.53], [0.0, 6.78, 19.0], [-10.05, 2.07, 20.46], [-10.05, 4.61, 21.55], [0.0, 1.1, 22.2], [0.0, 3.63, 23.28], [0.0, 6.25, 24.74], [-10.05, 2.73, 25.21], [-10.05, 5.16, 26.24], [0.0, 1.35, 27.49], [0.0, 3.79, 28.52], [-10.05, 0.26, 28.99], [-10.05, 2.88, 30.45], [-10.05, 5.4, 31.54], [0.0, 1.87, 32.13], [-0.01, 4.37, 33.26], [0.02, 7.04, 34.48], [-10.14, 3.52, 35.14], [-10.11, 5.97, 36.04], [-1.88, 3.6, 56.41], [-3.74, 1.87, 55.4], [0.41, 6.96, 55.31], [-1.75, 7.14, 54.62], [-10.15, 5.86, 54.74], [-1.29, 2.31, 54.17], [-11.21, 0.1, 54.1], [1.01, 5.72, 52.98], [-3.24, 0.42, 52.57], [-0.42, 1.16, 51.56], [-0.95, 3.8, 51.45], [1.54, 6.36, 50.87], [-4.15, 0.25, 50.87], [-0.68, 6.44, 50.28], [-3.22, 1.8, 50.17], [-0.32, 2.56, 49.13], [-9.98, 7.05, 48.8], [0.3, 5.37, 47.75], [-2.24, 0.73, 47.64], [-4.46, 0.81, 47.06], [1.23, 6.92, 47.06], [-1.99, 3.34, 46.47], [0.15, 1.14, 46.36], [0.38, 6.79, 45.32], [-3.92, 1.51, 44.99], [-1.02, 2.27, 43.94], [-10.93, 0.07, 43.83], [-1.03, 0.17, 43.23], [-4.76, 1.38, 43.26], [-3.22, 0.35, 42.67], [0.79, 5.42, 42.28], [-1.01, 3.65, 41.54], [-0.43, 0.76, 41.14], [0.29, 6.71, 39.15], [-2.31, 2.0, 39.51], [-4.48, 2.11, 39.82], [-0.67, 1.01, 39.19], [-9.09, 7.35, 38.88], [0.37, 2.64, 39.19], [-0.92, 1.23, 37.31], [-9.25, 6.04, 56.41], [0.96, 4.31, 55.4], [-8.98, 2.08, 55.31], [-11.13, 2.25, 54.62], [-7.47, 0.98, 54.74], [-8.66, 4.75, 54.17], [-6.52, 2.54, 54.1], [-8.37, 0.83, 52.98], [-10.62, 2.86, 52.57], [-7.79, 3.6, 51.56], [-8.32, 6.25, 51.45], [-7.84, 1.47, 50.87], [0.54, 2.69, 50.87], [-10.06, 1.56, 50.28], [-10.6, 4.24, 50.17], [-7.69, 5.01, 49.13], [-7.29, 2.17, 48.8], [-9.09, 0.49, 47.75], [-9.61, 3.17, 47.64], [0.23, 3.26, 47.06], [-8.15, 2.04, 47.06], [-9.36, 5.78, 46.47], [-7.22, 3.58, 46.36], [-9.01, 1.91, 45.32], [0.77, 3.95, 44.99], [-8.39, 4.72, 43.94], [-6.24, 2.52, 43.83], [-8.43, 2.63, 43.24], [-0.08, 3.84, 43.23], [-10.63, 2.77, 42.57], [-8.58, 0.55, 42.3], [-8.37, 6.13, 41.53], [-7.78, 3.13, 41.15], [-9.02, 1.92, 39.08], [-9.61, 4.56, 39.63], [0.27, 4.68, 40.02], [-7.99, 3.56, 39.23], [-6.38, 2.56, 38.8], [-6.92, 5.17, 39.32], [-8.23, 3.97, 37.37], [-6.57, 1.15, 56.41], [-6.42, 6.75, 55.4], [-4.28, 4.52, 55.31], [-6.44, 4.69, 54.62], [-2.78, 3.42, 54.74], [-3.97, 7.2, 54.17], [-1.83, 4.98, 54.1], [-3.68, 3.28, 52.98], [-5.93, 5.3, 52.57], [-3.1, 6.04, 51.56], [-5.64, 1.36, 51.45], [-3.15, 3.91, 50.87], [-6.84, 5.14, 50.87], [-5.37, 4.0, 50.28], [-5.9, 6.68, 50.17], [-5.01, 0.12, 49.13], [-2.6, 4.61, 48.8], [-4.39, 2.93, 47.75], [-4.92, 5.62, 47.64], [-7.14, 5.7, 47.06], [-3.46, 4.48, 47.06], [-6.68, 0.9, 46.47], [-2.53, 6.03, 46.36], [-4.32, 4.35, 45.32], [-6.6, 6.39, 44.99], [-3.7, 7.16, 43.94], [-1.55, 4.96, 43.83], [-3.73, 5.05, 43.21], [-7.44, 6.28, 43.23], [-5.92, 5.22, 42.6], [-3.81, 2.9, 42.49], [-5.63, 1.28, 41.53], [-2.77, 6.05, 41.37], [-4.33, 4.27, 40.25], [-4.95, 6.94, 39.89], [-9.15, -0.07, 40.02], [-3.41, 5.81, 39.53], [-1.83, 4.75, 39.14], [-4.51, 0.08, 38.89], [-4.05, 5.42, 37.77]], "largest_force_eV_per_A": 0.072}, "notes_on_the_results": {"warnings": ["The joined cell has next to no gap in r²SCAN, so the offsets depend on how the states there are filled.", "The joined cell has rearranged, moving an atom of F in CaPtF₆ by 1.7 Å, and another search could end elsewhere."]}, "run_times": ["structure search with the learned potential PET-MAD and D3 (210 atoms): 772 s on 16 vCPUs (AMD EPYC).", "r²SCAN+rVV10 potentials and edges of a bulk crystal in our DFT code, 2 runs (8 to 10 atoms): 6 to 10 s each on 16 vCPUs (AMD EPYC, Intel Xeon).", "HSE06 band edges of a bulk crystal in our DFT code, 2 runs (8 to 10 atoms): 7 to 19 s each on 16 vCPUs (AMD EPYC).", "r²SCAN+rVV10 relaxation of a slab in our DFT code, 3 runs (90 to 210 atoms): 107 to 1,511 s each on 16 vCPUs (AMD EPYC).", "r²SCAN+rVV10 single point of a slab in our DFT code, 3 runs (90 to 210 atoms): 86 to 510 s each on 16 vCPUs (AMD EPYC)."]}